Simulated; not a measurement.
{"material": "P6₃/mmc Ti₃Al(0001) on P2₁2₁2₁ ZnO₂H₂(010)", "family": "metals on semiconductors and insulators", "design": {"substrate": "ZnO2H2", "film": "Ti3Al", "fit": 1}, "method": "One abrupt interface between two stoichiometric slabs in vacuum, at 0 K, with the film strained to the substrate. Each crystal was relaxed beforehand in r²SCAN+rVV10 in VASP. The learned potential PET-MAD ranked its faces and endings, and with D3 chose the arrangement, and but for a ferromagnet set the film's thinning and inner displacements and each slab's far face, which DFT holds as they are. r²SCAN+rVV10 in our DFT code (PAW, 480 eV, dipole correction) relaxed up to 6 Å on each side of the interface, and the same atoms of each slab alone, for up to three pairs of endings. The values are those of the pair with the highest work of separation less what its two cuts cost in the potential. Band edges are those of the unstrained bulk crystals in HSE06, plus any spin–orbit shift from r²SCAN in VASP, lined up by the atoms' potentials in each slab's middle, and followed to the interface along any field there.", "check_against_measurements": {"summary": "The barriers were compared with published measurements on 249 pairs, whatever face was measured and with a pair's two barriers related by its measured gap, and were 0.45 eV off for electrons and 0.53 for holes (root mean square), with the largest misses on wide gaps. Their differences between two substrates under one metal beat predicting none, though for electrons only narrowly without the gaps of over 5 eV, but those between two metals on one substrate didn't: they were 0.44 eV off against 0.38, though 70% of those measured at 0.2 eV or more had the right sign. The works were compared with those of 62 pairs, mostly from liquid drops on ceramics or glass and then raised by 28% (the median by which the solid metals' calculated surface energies exceed their liquids' measured surface tensions), and were 0.76 J/m² too high on average, most of all on nitrides, SiC and diamond, and their differences were worse than predicting none (1.04 against 0.54 J/m²). The dipole is unchecked. Where two metals' barriers were calculated to differ by 0.65 eV or more, the measured difference was typically a third of that, so a ranking of metals is the calculation's, and may not hold in real contacts. The 25 electron barriers that were calculated at 0.6 eV or less, with 1.5 eV or more for holes, were 0.5 eV too low on average. About a fifth of the library was added after this comparison: most of its magnets, ordered alloys and semimetals, every crystal of over 24 atoms, and those with Pr, Nd or a noble gas. Eleven electron barriers with those metals, seven of them Cr's, were then 0.77 eV off, or 0.43 without Cr on BN, which was 2.2 eV too low. Three more were stopped unfinished.", "properties": {"electron barrier": {"bar": "missed, with an error in a change of substrate of 0.63 eV, against a bar of 0.40 and 1.31 for predicting no change", "least_change_taken_as_resolved": "0.65 eV"}, "hole barrier": {"bar": "missed, with an error in a change of substrate of 0.80 eV, against a bar of 0.40 and 1.71 for predicting no change", "least_change_taken_as_resolved": "0.8 eV"}}, "failed": {"a barrier's change between two metals on one substrate": "an error of 0.44 eV, against a bar of 0.40 and 0.38 for predicting no change", "work of separation": "an error in a change of 1.04 J/m², against a bar of 0.45 and 0.54 for predicting no change"}}, "warnings": ["Nothing tests whether the two crystals would react, or whether this interface could be grown. Other faces, endings or oxygen contents can give very different values."], "caution": "Some of these results are doubtful; see the notes after them.", "substrate": {"formula": "ZnO2H2", "space_group": "P2_12_12_1", "lattice_lengths_A": [4.765, 5.058, 8.44], "face": "(010)", "cells_in_the_ending": 1, "outer_planes_before_relaxing": "ZnOH₂, O at 0.4 Å, ZnOH₂ at 1.1 Å, O at 1.4 Å", "hse06_gap_eV": 4.92, "spin_orbit_coupling_included": true, "bare_ionisation_energy_eV": 8.09, "bare_electron_affinity_eV": 3.16}, "film": {"formula": "Ti3Al", "space_group": "P6_3/mmc", "lattice_lengths_A": [5.74, 5.74, 4.624], "face": "(0001)", "cells_in_the_ending": 1, "outer_planes_before_relaxing": "Ti₃Al, Ti₃Al at 2.3 Å", "bare_work_function_eV": 4.42}, "fit": "3 cells of Ti₃Al(0001) on 2 of ZnO₂H₂(010), with [01-10] along [100], in 80.4 Å² and 220 atoms; the film is strained by −2.0% and −4.2% in the plane and +1.7% along its normal", "values": {"electron_barrier_eV": 0.77, "hole_barrier_eV": 4.16, "work_of_separation_J_per_m2": 2.63, "shortest_distance_across_A": 1.88, "interface_dipole_eV": 0.49}, "standard_errors": {}, "definitions": {"electron_barrier_eV": "The substrate's conduction edge less the Fermi level.", "hole_barrier_eV": "The Fermi level less the substrate's valence edge.", "work_of_separation_J_per_m2": "The energy to part the interface into two relaxed slabs, with the film still strained.", "shortest_distance_across_A": "The shortest distance between an atom of the substrate and one of the film.", "interface_dipole_eV": "How far joining raises the film's levels against the substrate's, from where a common vacuum level puts them."}, "search": ["the learned potential PET-MAD, with D3's dispersion, relaxed 32 placings, and has a work of separation of 2.39 J/m² for this one", "ZnO₂H₂ ends, before relaxing and in one cell of its face, in ZnOH₂, O at 0.4 Å, ZnOH₂ at 1.1 Å, O at 1.4 Å", "Ti₃Al ends, before relaxing and in one cell of its face, in Ti₃Al, Ti₃Al at 2.3 Å"], "other_endings": [], "bonding": "shortest distance across 1.88 Å (Al–O, the film's atom first); contacts within 1.17 times their covalent radii and 0.7 Å of both atoms' shortest: Al–O 2.5 per nm² at 1.88–1.98 Å, Ti–O 13.7 per nm² at 2.03–2.44 Å, Al–Zn 2.5 per nm² at 2.53–2.82 Å, Ti–Zn 8.7 per nm² at 2.58–2.80 Å", "structure": {"cell_A": [[-9.531, 0.0, 0.0], [-4.765, -8.44, 0.0], [0.0, 0.0, 43.2]], "symbols": "O H Zn H O O H Zn H O O H Zn H O O H Zn H O O H Zn H O O H Zn H O O H Zn H O O H Zn H O O H Zn H O O H Zn H O O H Zn H O O H Zn H O O H Zn H O O H Zn H O O H Zn H O O H Zn H O O H Zn H O O H Zn H O O H Zn H O O H Zn H O O H Zn H O O H Zn H O O H Zn H O O H Zn H O O H Zn H O O H Zn H O O H Zn H O O H Zn H O O H Zn H O O H Zn H O O H Zn H O O H Zn H O Ti Ti Ti Al Ti Ti Ti Al Ti Ti Ti Al Ti Ti Ti Al Ti Ti Ti Al Ti Ti Ti Al Ti Ti Ti Al Ti Ti Ti Al Ti Ti Ti Al Ti Ti Ti Al Ti Ti Ti Al Ti Ti Ti Al Ti Ti Ti Al Ti Ti Ti Al Ti Ti Ti Al", "substrate_atoms": 160, "positions_from_the_learned_potential_A": [[-8.97, -0.67, 6.63], [-4.94, -1.4, 6.67], [-5.01, -7.58, 7.22], [-8.8, -5.26, 6.96], [-6.12, -2.29, 6.94], [-8.82, -5.96, 7.62], [-5.83, -2.88, 7.65], [-7.45, -1.2, 7.69], [-7.32, -7.01, 7.83], [-6.7, -7.73, 8.05], [-5.27, -3.52, 9.31], [-9.33, -2.83, 9.37], [-9.18, -5.23, 9.44], [-6.02, -7.15, 9.57], [-7.95, -1.85, 9.5], [-5.59, -6.58, 10.23], [-8.31, -1.23, 10.17], [-6.8, -3.12, 10.44], [-6.94, -5.55, 10.48], [-7.66, -4.89, 10.6], [-8.99, -0.69, 11.77], [-4.94, -1.36, 11.89], [-5.11, -7.39, 11.92], [-8.32, -5.5, 12.07], [-6.29, -2.35, 12.14], [-8.67, -6.1, 12.78], [-5.93, -2.94, 12.85], [-7.49, -1.05, 12.99], [-7.33, -7.08, 13.02], [-6.6, -7.75, 13.15], [-5.31, -3.53, 14.3], [-9.35, -2.86, 14.42], [-9.19, -5.27, 14.45], [-5.98, -7.16, 14.6], [-8.01, -1.88, 14.66], [-5.63, -6.57, 15.31], [-8.36, -1.28, 15.38], [-6.8, -3.17, 15.52], [-6.97, -5.58, 15.55], [-7.69, -4.91, 15.67], [-8.99, -0.69, 16.83], [-4.94, -1.36, 16.95], [-5.11, -7.39, 16.98], [-8.32, -5.5, 17.13], [-6.29, -2.35, 17.19], [-8.67, -6.1, 17.84], [-5.93, -2.94, 17.9], [-7.49, -1.05, 18.05], [-7.33, -7.08, 18.08], [-6.6, -7.75, 18.2], [-5.31, -3.53, 19.36], [-9.35, -2.86, 19.48], [-9.19, -5.27, 19.51], [-5.98, -7.16, 19.66], [-8.01, -1.88, 19.72], [-5.63, -6.57, 20.37], [-8.36, -1.28, 20.43], [-6.8, -3.17, 20.58], [-6.97, -5.58, 20.61], [-7.69, -4.91, 20.77], [-8.85, -0.55, 21.98], [-4.87, -1.27, 21.98], [-5.04, -7.29, 22.07], [-8.28, -5.49, 22.4], [-6.19, -2.22, 22.13], [-8.57, -6.15, 23.06], [-5.87, -2.94, 22.73], [-7.34, -0.99, 23.09], [-7.27, -7.07, 23.18], [-6.52, -7.72, 23.37], [-5.24, -3.94, 23.78], [-9.14, -3.07, 23.98], [-8.97, -5.29, 24.82], [-9.63, -0.22, 24.86], [-7.58, -2.11, 24.71], [-13.85, -8.22, 25.51], [-8.34, -1.93, 25.31], [-6.62, -3.93, 25.12], [-6.7, -7.46, 24.87], [-6.86, -7.34, 25.88], [-4.21, -0.67, 6.63], [-9.71, -1.4, 6.67], [-9.77, -7.58, 7.22], [-4.04, -5.26, 6.96], [-1.36, -2.29, 6.94], [-4.05, -5.96, 7.62], [-10.6, -2.88, 7.65], [-2.69, -1.2, 7.69], [-12.09, -7.01, 7.83], [-11.47, -7.73, 8.05], [-10.04, -3.52, 9.31], [-4.57, -2.83, 9.37], [-4.42, -5.23, 9.44], [-10.79, -7.15, 9.57], [-3.18, -1.85, 9.5], [-10.35, -6.58, 10.23], [-3.54, -1.23, 10.17], [-2.04, -3.12, 10.44], [-11.7, -5.55, 10.48], [-2.9, -4.89, 10.6], [-4.22, -0.69, 11.77], [-9.71, -1.36, 11.89], [-9.87, -7.39, 11.92], [-3.55, -5.5, 12.07], [-1.52, -2.35, 12.14], [-3.9, -6.1, 12.78], [-10.7, -2.94, 12.85], [-2.73, -1.05, 12.99], [-12.09, -7.08, 13.02], [-11.37, -7.75, 13.15], [-10.07, -3.53, 14.3], [-4.59, -2.86, 14.42], [-4.42, -5.27, 14.45], [-10.75, -7.16, 14.6], [-3.25, -1.88, 14.66], [-10.39, -6.57, 15.31], [-3.6, -1.28, 15.38], [-2.04, -3.17, 15.52], [-11.73, -5.58, 15.55], [-2.93, -4.91, 15.67], [-4.22, -0.69, 16.83], [-9.71, -1.36, 16.95], [-9.87, -7.39, 16.98], [-3.55, -5.5, 17.13], [-1.52, -2.35, 17.19], [-3.9, -6.1, 17.84], [-10.7, -2.94, 17.9], [-2.73, -1.05, 18.05], [-12.09, -7.08, 18.08], [-11.37, -7.75, 18.2], [-10.07, -3.53, 19.36], [-4.59, -2.86, 19.48], [-4.42, -5.27, 19.51], [-10.75, -7.16, 19.66], [-3.25, -1.88, 19.72], [-10.39, -6.57, 20.37], [-3.6, -1.28, 20.43], [-2.04, -3.17, 20.58], [-11.73, -5.58, 20.61], [-2.92, -4.91, 20.77], [-4.16, -0.58, 21.89], [-9.57, -1.24, 21.98], [-9.82, -7.3, 22.06], [-3.45, -5.52, 22.36], [-1.31, -2.17, 22.02], [-3.71, -6.19, 23.04], [-10.5, -2.85, 22.66], [-2.58, -1.01, 22.91], [-11.98, -7.06, 23.25], [-11.22, -7.7, 23.45], [-9.83, -3.72, 23.77], [-4.55, -3.25, 23.9], [-4.13, -5.34, 24.79], [-4.77, -0.02, 24.98], [-3.08, -2.37, 24.25], [-4.48, -0.5, 25.76], [-3.53, -1.87, 24.95], [-11.28, -3.62, 25.12], [-11.33, -7.44, 24.89], [-11.42, -7.33, 25.93], [-5.19, -7.29, 36.46], [-12.44, -5.96, 36.48], [-7.68, -0.19, 36.48], [-5.25, -4.48, 36.57], [-3.63, -4.48, 34.2], [-6.0, -5.86, 34.19], [-6.0, -3.1, 34.19], [-13.17, -7.29, 34.15], [-5.23, -7.29, 31.83], [-12.41, -5.92, 31.83], [-7.65, -0.23, 31.83], [-5.24, -4.48, 31.83], [-3.64, -4.51, 29.5], [-6.0, -5.87, 29.44], [-5.96, -3.12, 29.52], [-13.17, -7.3, 29.39], [-5.21, -7.28, 27.07], [-12.34, -5.86, 27.11], [-7.72, -0.22, 27.03], [-5.2, -4.48, 27.2], [-9.96, -4.48, 36.46], [-7.68, -3.15, 36.48], [-7.68, -5.81, 36.48], [-10.01, -1.67, 36.57], [-8.4, -1.67, 34.2], [-10.76, -3.05, 34.19], [-1.23, -0.29, 34.19], [-8.41, -4.48, 34.15], [-9.99, -4.48, 31.83], [-7.65, -3.11, 31.83], [-7.65, -5.85, 31.83], [-10.01, -1.67, 31.83], [-8.39, -1.67, 29.48], [-10.74, -3.05, 29.56], [-1.24, -0.28, 29.42], [-8.38, -4.49, 29.52], [-9.94, -4.43, 27.3], [-7.64, -3.08, 27.3], [-7.62, -5.82, 27.09], [-10.07, -1.73, 27.23], [-5.19, -1.67, 36.46], [-2.91, -0.34, 36.48], [-2.91, -3.0, 36.48], [-10.01, -7.3, 36.57], [-8.4, -7.3, 34.2], [-6.0, -0.23, 34.19], [-10.76, -5.92, 34.19], [-3.64, -1.67, 34.15], [-5.23, -1.66, 31.83], [-2.88, -0.29, 31.83], [-2.89, -3.04, 31.83], [-10.01, -7.29, 31.83], [-8.42, -7.28, 29.4], [-6.02, -0.23, 29.42], [-10.78, -5.91, 29.47], [-3.65, -1.64, 29.51], [-5.24, -1.68, 27.21], [-2.92, -0.26, 27.15], [-2.88, -3.05, 27.38], [-9.99, -7.19, 27.15]], "relaxed_positions_A": [[-8.97, -0.67, 6.63], [-4.94, -1.4, 6.67], [-5.01, -7.58, 7.22], [-8.8, -5.26, 6.96], [-6.12, -2.29, 6.94], [-8.82, -5.96, 7.62], [-5.83, -2.88, 7.65], [-7.45, -1.2, 7.69], [-7.32, -7.01, 7.83], [-6.7, -7.73, 8.05], [-5.27, -3.52, 9.31], [-9.33, -2.83, 9.37], [-9.18, -5.23, 9.44], [-6.02, -7.15, 9.57], [-7.95, -1.85, 9.5], [-5.59, -6.58, 10.23], [-8.31, -1.23, 10.17], [-6.8, -3.12, 10.44], [-6.94, -5.55, 10.48], [-7.66, -4.89, 10.6], [-8.99, -0.69, 11.77], [-4.94, -1.36, 11.89], [-5.11, -7.39, 11.92], [-8.32, -5.5, 12.07], [-6.29, -2.35, 12.14], [-8.67, -6.1, 12.78], [-5.93, -2.94, 12.85], [-7.49, -1.05, 12.99], [-7.33, -7.08, 13.02], [-6.6, -7.75, 13.15], [-5.31, -3.53, 14.3], [-9.35, -2.86, 14.42], [-9.19, -5.27, 14.45], [-5.98, -7.16, 14.6], [-8.01, -1.88, 14.66], [-5.63, -6.57, 15.31], [-8.36, -1.28, 15.38], [-6.8, -3.17, 15.52], [-6.97, -5.58, 15.55], [-7.69, -4.91, 15.67], [-8.99, -0.69, 16.83], [-4.94, -1.36, 16.95], [-5.11, -7.39, 16.98], [-8.32, -5.5, 17.13], [-6.29, -2.35, 17.19], [-8.67, -6.1, 17.84], [-5.93, -2.94, 17.9], [-7.49, -1.05, 18.05], [-7.33, -7.08, 18.08], [-6.6, -7.75, 18.2], [-5.31, -3.53, 19.36], [-9.35, -2.86, 19.48], [-9.19, -5.27, 19.51], [-5.98, -7.16, 19.66], [-8.01, -1.88, 19.72], [-5.63, -6.57, 20.37], [-8.36, -1.28, 20.43], [-6.8, -3.17, 20.58], [-6.97, -5.58, 20.61], [-7.69, -4.91, 20.73], [-8.76, -0.58, 22.18], [-4.86, -1.27, 21.97], [-5.0, -7.33, 22.07], [-8.25, -5.48, 22.41], [-6.23, -2.27, 22.19], [-8.54, -6.15, 23.06], [-5.88, -3.02, 22.75], [-7.2, -1.01, 23.27], [-7.23, -7.1, 23.17], [-6.5, -7.77, 23.31], [-5.28, -4.06, 23.71], [-9.32, -3.05, 24.08], [-8.97, -5.25, 24.82], [-9.68, -0.14, 24.86], [-7.17, -1.68, 25.27], [-14.18, -8.75, 25.78], [-8.14, -1.8, 25.32], [-6.57, -4.11, 25.13], [-6.78, -7.44, 24.94], [-6.92, -7.3, 25.91], [-4.21, -0.67, 6.63], [-9.71, -1.4, 6.67], [-9.77, -7.58, 7.22], [-4.04, -5.26, 6.96], [-1.36, -2.29, 6.94], [-4.05, -5.96, 7.62], [-10.6, -2.88, 7.65], [-2.69, -1.2, 7.69], [-12.09, -7.01, 7.83], [-11.47, -7.73, 8.05], [-10.04, -3.52, 9.31], [-4.57, -2.83, 9.37], [-4.42, -5.23, 9.44], [-10.79, -7.15, 9.57], [-3.18, -1.85, 9.5], [-10.35, -6.58, 10.23], [-3.54, -1.23, 10.17], [-2.04, -3.12, 10.44], [-11.7, -5.55, 10.48], [-2.9, -4.89, 10.6], [-4.22, -0.69, 11.77], [-9.71, -1.36, 11.89], [-9.87, -7.39, 11.92], [-3.55, -5.5, 12.07], [-1.52, -2.35, 12.14], [-3.9, -6.1, 12.78], [-10.7, -2.94, 12.85], [-2.73, -1.05, 12.99], [-12.09, -7.08, 13.02], [-11.37, -7.75, 13.15], [-10.07, -3.53, 14.3], [-4.59, -2.86, 14.42], [-4.42, -5.27, 14.45], [-10.75, -7.16, 14.6], [-3.25, -1.88, 14.66], [-10.39, -6.57, 15.31], [-3.6, -1.28, 15.38], [-2.04, -3.17, 15.52], [-11.73, -5.58, 15.55], [-2.93, -4.91, 15.67], [-4.22, -0.69, 16.83], [-9.71, -1.36, 16.95], [-9.87, -7.39, 16.98], [-3.55, -5.5, 17.13], [-1.52, -2.35, 17.19], [-3.9, -6.1, 17.84], [-10.7, -2.94, 17.9], [-2.73, -1.05, 18.05], [-12.09, -7.08, 18.08], [-11.37, -7.75, 18.2], [-10.07, -3.53, 19.36], [-4.59, -2.86, 19.48], [-4.42, -5.27, 19.51], [-10.75, -7.16, 19.66], [-3.25, -1.88, 19.72], [-10.39, -6.57, 20.37], [-3.6, -1.28, 20.43], [-2.04, -3.17, 20.58], [-11.73, -5.58, 20.61], [-2.92, -4.9, 20.73], [-4.16, -0.59, 21.85], [-9.47, -1.27, 22.08], [-9.78, -7.28, 22.05], [-3.47, -5.5, 22.4], [-1.26, -2.15, 21.97], [-3.7, -6.21, 23.03], [-10.48, -2.84, 22.63], [-2.57, -1.05, 22.89], [-11.94, -7.06, 23.2], [-11.16, -7.67, 23.41], [-9.91, -3.74, 23.75], [-4.53, -3.42, 23.84], [-4.25, -5.51, 24.85], [-4.77, -0.1, 24.95], [-3.16, -2.46, 24.09], [-4.38, -0.65, 25.64], [-3.64, -1.95, 24.77], [-11.41, -3.65, 25.09], [-11.3, -7.35, 24.91], [-11.44, -7.26, 25.91], [-5.24, -7.21, 36.45], [-12.49, -5.88, 36.47], [-7.73, -0.1, 36.47], [-5.3, -4.39, 36.56], [-3.68, -4.39, 34.19], [-6.05, -5.77, 34.18], [-6.05, -3.02, 34.18], [-13.22, -7.21, 34.14], [-5.28, -7.2, 31.82], [-12.46, -5.83, 31.82], [-7.7, -0.14, 31.82], [-5.29, -4.39, 31.82], [-3.69, -4.44, 29.49], [-6.06, -5.79, 29.46], [-6.03, -3.02, 29.51], [-13.22, -7.23, 29.42], [-5.27, -7.24, 27.14], [-12.45, -5.81, 27.11], [-7.69, -0.15, 27.07], [-5.23, -4.42, 27.26], [-10.01, -4.39, 36.45], [-7.73, -3.06, 36.47], [-7.73, -5.73, 36.47], [-10.06, -1.58, 36.56], [-8.45, -1.58, 34.19], [-10.82, -2.96, 34.18], [-1.28, -0.2, 34.18], [-8.46, -4.39, 34.14], [-10.05, -4.39, 31.82], [-7.7, -3.02, 31.82], [-7.7, -5.77, 31.82], [-10.06, -1.58, 31.82], [-8.47, -1.58, 29.38], [-10.8, -2.96, 29.51], [-1.3, -0.23, 29.4], [-8.44, -4.41, 29.5], [-9.96, -4.31, 27.26], [-7.64, -3.06, 27.23], [-7.67, -5.75, 27.11], [-10.11, -1.62, 27.09], [-5.24, -1.58, 36.45], [-2.96, -0.25, 36.47], [-2.96, -2.91, 36.47], [-10.06, -7.21, 36.56], [-8.45, -7.21, 34.19], [-6.05, -0.14, 34.18], [-10.81, -5.83, 34.18], [-3.69, -1.58, 34.14], [-5.28, -1.57, 31.82], [-2.93, -0.2, 31.82], [-2.94, -2.95, 31.82], [-10.06, -7.21, 31.82], [-8.46, -7.19, 29.43], [-6.05, -0.15, 29.39], [-10.84, -5.82, 29.42], [-3.71, -1.56, 29.5], [-5.29, -1.67, 27.15], [-3.02, -0.24, 27.16], [-2.92, -2.99, 27.37], [-10.07, -7.08, 27.17]], "largest_force_eV_per_A": 0.054}, "notes_on_the_results": {"known_limit": "The crystals have begun to react or mix, which the values include, where atoms have lost at least half of their shortest bonds to their own crystal and are bonded to the other: 2 Zn of ZnO₂H₂ (from O to Ti). Against measurements of liquid metals on crystals with a gap, this method's works of separation did worse than predicting no change. They are those of ideal, clean faces, and can be many times the measured ones, above all on diamond, SiC and nitrides.", "warnings": ["The interface has rearranged, moving an atom of O in ZnO₂H₂ by 2.8 Å. The work includes that, and another search could end elsewhere."]}, "run_times": ["structure search with the learned potential PET-MAD and D3 (220 atoms): 1,180 s on 16 vCPUs (AMD EPYC).", "r²SCAN+rVV10 potentials and edges of a bulk crystal in our DFT code (20 atoms): 7 s on 16 vCPUs (AMD EPYC).", "HSE06 band edges of a bulk crystal in our DFT code (20 atoms): 19 s on 16 vCPUs (AMD EPYC).", "r²SCAN+rVV10 relaxation of a slab in our DFT code, 3 runs (60 to 220 atoms): 59 to 436 s each on 16 vCPUs (AMD EPYC, Intel Xeon).", "r²SCAN+rVV10 single point of a slab in our DFT code, 3 runs (60 to 220 atoms): 72 to 323 s each on 16 vCPUs (AMD EPYC, Intel Xeon)."]}